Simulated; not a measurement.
{"property": "nucleation of a metal on a surface: a small cluster, flat against heaped", "metal": "Mn", "atoms": 4, "substrate": "Ru(0001)", "series": ["Mn clusters on Ru(0001), by the number of atoms", "Clusters of 4 atoms on Ru(0001), by the metal", "Clusters of 4 Mn atoms, by the substrate"], "slab": "The slab was cut from the bulk crystal, and its lowest 32 atoms are held. Its cell has 64 atoms.", "method": "Plane-wave PAW DFT, with a dipole correction, a 3×3 k-mesh and 0.15 eV of Gaussian smearing, from which the energies are extrapolated to none. r²SCAN+rVV10 (cutoff 510 eV) chose the structures. RPBE (420 eV) and PBEsol (420 eV) relaxed those again wherever they give a value, with no wider search. Each of these has its own lattice constant, with r²SCAN+rVV10's c/a. In the DFT code each final energy had a search for lower electronic states with collinear spins, which doesn't try every magnetic order. There is no spin–orbit, zero-point or thermal term, and no vibrations were calculated. The free atom is in each method's lowest state, which needn't be the real atom's.", "search": "The learned potentials PET-MAD-S v1.6.0 and PET-OMat-S v1.0.0 (with D3) relaxed 200 random, grown and altered starts, and any that split or came within 4.3 Å of its periodic image was dropped. r²SCAN+rVV10 at 450 eV on a 2×2 k-mesh shifted off Γ began to relax 14 of their low structures, and went on with 8, of which 4 had the full settings. A potential also chose some of the relaxations' steps, but every structure here ends on DFT's own forces (at most 0.06 eV/Å, or 0.08 in the other relaxed methods).", "definitions": "A cluster is heaped if an atom sits on top of others, or stands over 1.2 Å above one and clearly further from the slab, so an upright one counts. Any other is called flat, and can be tilted, puckered or even three-dimensional. Either may be a saddle. One under which a bond of the slab has parted counts apart, as reacted. Reactions, alloying and defects weren't searched for. But for their difference, the energies are of the lower of flat and heaped, and a positive binding is a gain.", "known_errors": "This method missed our own marks against measurements. In r²SCAN+rVV10, dimers' binding on metals had a median error of 47% (0.09 eV; always guessing the measured median gives 34%), too strong in 6 of 14, with the right sign in 10 of 11 changes over 0.1 eV. Lone atoms' binding, nearly all on metals, had a median error of 26% (0.53 eV; always guessing the measured median gives 15%), too strong in 21 of 26, with the right sign in 48 of 62 changes over 0.1 eV. Whether the flat cluster of six is the lower gave the observed wetting in 50 of 59 pairs, and wrongly said 'wets' in 9 and 'does not wet' in 0, while guessing that metals alone are wetted gets 50. No nitride, silica or passivated face was among these. A search of twice the effort from another seed, on 25 random pairs of this sort, ended over 0.1 eV lower for 8 of 129 structures and as much higher for 1 (by at most 1.2 eV, or 11% of that one's binding against free atoms). It found 6 forms that the first hadn't, and missed 3. With a denser mesh (and a metal one layer thicker) or a wider sheet, the binding per atom of 12 clusters of four against free atoms moved by at most 0.09 eV (2%). Heaped less flat moved by at most 0.11 eV (10% of its mean size), but for one case whose new search missed the lowest heap, by 2.0 eV.", "energies_eV": {"heaped less flat, for the whole cluster (positive if flat is lower)": {"r²SCAN+rVV10": 1.88, "RPBE": 1.52, "PBEsol": 1.76}, "binding per atom, against lone adatoms": {"r²SCAN+rVV10": 0.06, "RPBE": 0.11, "PBEsol": 0.17}, "binding of the last atom, against a lone adatom": {"r²SCAN+rVV10": 0.04, "RPBE": 0.14, "PBEsol": 0.23}, "binding per atom, against free atoms": {"r²SCAN+rVV10": 3.71, "RPBE": 3.17, "PBEsol": 4.16}, "binding against two clusters, of 2 and 2 atoms": {"r²SCAN+rVV10": 0.24, "RPBE": 0.33, "PBEsol": 0.5}}, "agreement_on_the_sign": {"heaped less flat, for the whole cluster (positive if flat is lower)": "all 3 methods agree", "binding per atom, against lone adatoms": "all 3 methods agree"}, "structures_in_r²SCAN+rVV10": {"surface_cell_ang": [[10.79, 0.0], [5.39, 9.34]], "flat": {"shape": "planar", "raised_atoms": 0, "distances_between_neighbours_ang": [2.83, 2.83, 2.92, 2.92, 2.93], "each_atom's_nearest_in_the_slab_ang": ["Ru 2.54, Ru 2.57, Ru 2.58", "Ru 2.52, Ru 2.52, Ru 2.60", "Ru 2.54, Ru 2.55, Ru 2.56", "Ru 2.54, Ru 2.57, Ru 2.58"], "heights_over_the_clean_slab's_highest_atom_but_H_ang": [2.06, 2.01, 2.02, 2.06], "largest_move_of_a_slab_atom_but_H_ang": 0.08, "bader_charge_e": 1.78, "atoms'_Hirshfeld_moments_muB": [4.3, -4.3, -4.3, 4.3], "moment_of_the_cell_muB": -0.2, "work_function_eV": 3.92, "binding_within_the_cluster_lifted_off_and_frozen_eV": 3.25, "binding_of_that_frozen_cluster_to_the_slab_eV": 11.58, "distance_to_its_periodic_image_ang": 7.0, "atoms_from_its_middle_ang": ["Mn -1.46 0.03 0.02", "Mn 0.00 -2.50 -0.03", "Mn 0.00 2.45 -0.02", "Mn 1.47 0.02 0.02"], "nearest_slab_atoms_ang": ["Ru 1.42 -3.11 -2.02", "Ru -1.42 -3.11 -2.02", "Ru 2.75 -0.77 -2.01", "Ru 0.00 3.99 -2.03", "Ru -2.76 -0.77 -2.01", "Ru 1.39 1.62 -2.00", "Ru -1.40 1.62 -2.00", "Ru 0.00 -0.75 -1.96"]}, "heaped": {"shape": "three-dimensional", "raised_atoms": 1, "distances_between_neighbours_ang": [2.62, 2.62, 2.82, 2.82, 2.94, 3.02], "each_atom's_nearest_in_the_slab_ang": ["Ru 2.57, Ru 2.57, Ru 2.57", "Ru 2.50, Ru 2.57, Ru 2.61", "Ru 2.50, Ru 2.57, Ru 2.61", "Ru 4.24"], "heights_over_the_clean_slab's_highest_atom_but_H_ang": [2.05, 2.03, 2.03, 4.14], "largest_move_of_a_slab_atom_but_H_ang": 0.08, "bader_charge_e": 1.4, "atoms'_Hirshfeld_moments_muB": [4.2, -4.2, -4.2, 4.6], "moment_of_the_cell_muB": 1.0, "work_function_eV": 3.75, "binding_within_the_cluster_lifted_off_and_frozen_eV": 4.05, "binding_of_that_frozen_cluster_to_the_slab_eV": 8.9, "distance_to_its_periodic_image_ang": 7.8, "atoms_from_its_middle_ang": ["Mn -1.48 -0.85 -0.51", "Mn -0.17 1.64 -0.53", "Mn 1.34 -0.97 -0.53", "Mn 0.31 0.18 1.58"], "nearest_slab_atoms_ang": ["Ru -0.10 3.12 -2.55", "Ru 2.65 -1.64 -2.55", "Ru -0.11 -1.68 -2.53", "Ru -1.50 0.74 -2.53", "Ru -2.84 -1.64 -2.55", "Ru 1.29 0.74 -2.51"]}}, "lone_adatom": {"binding_against_the_free_atom_eV": {"r²SCAN+rVV10": 3.65, "RPBE": 3.05, "PBEsol": 3.99}, "in_r²SCAN+rVV10": {"each_atom's_nearest_in_the_slab_ang": ["Ru 2.54, Ru 2.54, Ru 2.54"], "heights_over_the_clean_slab's_highest_atom_but_H_ang": [1.97], "largest_move_of_a_slab_atom_but_H_ang": 0.07, "bader_charge_e": 0.59, "atoms'_Hirshfeld_moments_muB": [4.4], "moment_of_the_cell_muB": 3.7, "work_function_eV": 4.53}}, "free_atom's_unpaired_electrons": {"r²SCAN+rVV10": 5.0, "RPBE": 5.0, "PBEsol": 5.0}, "clean_slab_in_r²SCAN+rVV10": {"work_function_eV": 5.15}, "other_runs": "Those of the lone adatom, the clean slab and the other references are in this pair's record of two atoms, and each smaller cluster's in its own.", "run_times": ["search for a cluster's structures on the learned potential PET-MAD-S v1.6.0 (68 atoms): 603 s on 8 vCPUs (AMD EPYC).", "search for a cluster's structures on the learned potential PET-OMat-S v1.0.0 (68 atoms): 296 s on 8 vCPUs (AMD EPYC).", "r²SCAN+rVV10 points of a first look at a cluster (first steps chosen on PET-MAD-S v1.6.0, corrected to them), in the DFT code, 5 runs (68 atoms): 560 to 923 s each on 8 vCPUs (AMD EPYC 9755).", "r²SCAN+rVV10 points of a first look at a cluster (first steps chosen on PET-OMat-S v1.0.0, corrected to them), in the DFT code, 9 runs (68 atoms): 280 to 658 s each on 8 vCPUs (AMD EPYC, AMD EPYC 9755, Intel Xeon).", "r²SCAN+rVV10 points that relax a cluster (first steps chosen on PET-OMat-S v1.0.0, corrected to them), in the DFT code, 5 runs (68 atoms): 511 to 1,679 s each on 8 vCPUs (AMD EPYC, AMD EPYC 9755, Intel Xeon).", "r²SCAN+rVV10 points that relax a cluster (first steps chosen on PET-MAD-S v1.6.0, corrected to them), in the DFT code (68 atoms): 883 s on 8 vCPUs (AMD EPYC 9755).", "r²SCAN+rVV10 points that relax a cluster, with the search for lower states (first steps chosen on PET-OMat-S v1.0.0, corrected to them), in the DFT code, 4 runs (68 atoms): 1,297 to 5,531 s each on 16 vCPUs (AMD EPYC, Intel Xeon).", "RPBE points that relax a cluster, with the search for lower states (first steps chosen on PET-OMat-S v1.0.0, corrected to them), in the DFT code, 2 runs (68 atoms): 684 to 762 s each on 16 vCPUs (Intel Xeon).", "PBEsol points that relax a cluster, with the search for lower states (first steps chosen on PET-OMat-S v1.0.0, corrected to them), in the DFT code, 2 runs (68 atoms): 753 to 2,891 s each on 16 vCPUs (AMD EPYC 9755, Intel Xeon).", "r²SCAN+rVV10 single points of a cluster lifted off its slab, with the search for lower states, in the DFT code, 2 runs (4 atoms): 86 to 286 s each on 8 vCPUs (AMD EPYC, AMD EPYC 9755)."]}